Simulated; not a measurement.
{"formula": "Ba3AgSbO6", "space_group": "R-3c", "property": "infrared spectrum", "method": {"name": "r²SCAN, from the harmonic vibrations at Γ and the Born charges", "program": "dft", "known_error": "In our tests of r²SCAN on 200 measured infrared and Raman lines of 41 crystals, half of the frequencies were within 1.6% and nine in ten within 7%, soft ones worst, but no intensity was compared with a measurement."}, "notes": ["By symmetry, the optical modes are 4A1g + 10Eg, seen in Raman spectra alone; 6A2u + 11Eu, seen in infrared spectra alone; and 5A1u + 6A2g, seen in neither.", "Only a few kinds of bond are examined in naming a mode's motion, so it may also stretch others.", "The lines are at their harmonic, transverse frequencies. Stability away from Γ wasn't calculated. Intensities are areas, averaged over directions and for a mole of the formula as it's written. A relative one has the largest as 100, and is null where symmetry forbids the line. Brackets give the direction of the field that is absorbed. Only the main shares of the kinetic energy are given.", "The values leave out spin–orbit coupling.", "The remaining notes are on the crystal's structure and ground state.", "r²SCAN puts Cu's and Ag's filled d levels too high, so such a compound's gap is typically 0.8 to 1.5 eV too narrow, and can close."], "caution": "Some of these results are doubtful; see the notes after them.", "values": {"infrared_active_lines": 17, "strongest_line_cm-1": 336, "its_intensity_km_per_mol": 1695, "total_intensity_km_per_mol": 7052, "highest_polar_longitudinal_frequency_cm-1": 590, "lines": [{"frequency_cm-1": 48, "symmetry": "Eg", "relative_intensity": null, "raman_active": true, "kinetic_energy": "Ag 93%"}, {"frequency_cm-1": 53, "symmetry": "Eu (⊥ c)", "relative_intensity": 1, "raman_active": false, "kinetic_energy": "Ag 77%"}, {"frequency_cm-1": 77, "symmetry": "Eu (⊥ c)", "relative_intensity": 0, "raman_active": false, "kinetic_energy": "Ba 92%"}, {"frequency_cm-1": 81, "symmetry": "A2u (∥ c)", "relative_intensity": 2, "raman_active": false, "kinetic_energy": "Ba 72%"}, {"frequency_cm-1": 84, "symmetry": "A1g", "relative_intensity": null, "raman_active": true, "kinetic_energy": "Ba 100%"}, {"frequency_cm-1": 88, "symmetry": "A2g", "relative_intensity": null, "raman_active": false, "kinetic_energy": "Ba 97%"}, {"frequency_cm-1": 94, "symmetry": "Eg", "relative_intensity": null, "raman_active": true, "kinetic_energy": "Ba 96%"}, {"frequency_cm-1": 107, "symmetry": "A1u", "relative_intensity": null, "raman_active": false, "kinetic_energy": "Ba 85%"}, {"frequency_cm-1": 109, "symmetry": "A2u (∥ c)", "relative_intensity": 2, "raman_active": false, "kinetic_energy": "Ba 64%, Ag 31%"}, {"frequency_cm-1": 112, "symmetry": "Eu (⊥ c)", "relative_intensity": 7, "raman_active": false, "kinetic_energy": "Ba 70%, Sb 22%"}, {"frequency_cm-1": 117, "symmetry": "Eg", "relative_intensity": null, "raman_active": true, "kinetic_energy": "Ba 97%"}, {"frequency_cm-1": 127, "symmetry": "A2g", "relative_intensity": null, "raman_active": false, "kinetic_energy": "Ba 53%, Ag 46%"}, {"frequency_cm-1": 130, "symmetry": "Eg", "relative_intensity": null, "raman_active": true, "kinetic_energy": "Ba 92%"}, {"frequency_cm-1": 150, "symmetry": "Eu (⊥ c)", "relative_intensity": 28, "raman_active": false, "kinetic_energy": "Sb 53%, O 30%, Ba 17%", "motion": "shifts SbO₆ groups"}, {"frequency_cm-1": 151, "symmetry": "A2g", "relative_intensity": null, "raman_active": false, "kinetic_energy": "O 82%", "motion": "turns SbO₆ groups"}, {"frequency_cm-1": 156, "symmetry": "A2g", "relative_intensity": null, "raman_active": false, "kinetic_energy": "Ba 45%, Ag 38%, O 17%"}, {"frequency_cm-1": 161, "symmetry": "Eu (⊥ c)", "relative_intensity": 39, "raman_active": false, "kinetic_energy": "Ba 51%, O 27%, Sb 22%"}, {"frequency_cm-1": 163, "symmetry": "Eg", "relative_intensity": null, "raman_active": true, "kinetic_energy": "O 97%", "motion": "turns SbO₆ groups"}, {"frequency_cm-1": 168, "symmetry": "A1u", "relative_intensity": null, "raman_active": false, "kinetic_energy": "Sb 61%, O 25%", "motion": "shifts SbO₆ groups"}, {"frequency_cm-1": 187, "symmetry": "A2u (∥ c)", "relative_intensity": 29, "raman_active": false, "kinetic_energy": "Ag 42%, Sb 28%, O 23%", "motion": "stretches Ag–Sb"}, {"frequency_cm-1": 188, "symmetry": "Eg", "relative_intensity": null, "raman_active": true, "kinetic_energy": "O 93%", "motion": "turns SbO₆ groups"}, {"frequency_cm-1": 190, "symmetry": "A1g", "relative_intensity": null, "raman_active": true, "kinetic_energy": "O 100%", "motion": "turns SbO₆ groups"}, {"frequency_cm-1": 238, "symmetry": "A2u (∥ c)", "relative_intensity": 0, "raman_active": false, "kinetic_energy": "O 99%", "motion": "bends SbO₆ groups"}, {"frequency_cm-1": 252, "symmetry": "Eu (⊥ c)", "relative_intensity": 0, "raman_active": false, "kinetic_energy": "O 100%", "motion": "bends SbO₆ groups"}, {"frequency_cm-1": 275, "symmetry": "A1u", "relative_intensity": null, "raman_active": false, "kinetic_energy": "O 100%", "motion": "bends SbO₆ groups"}, {"frequency_cm-1": 286, "symmetry": "Eu (⊥ c)", "relative_intensity": 2, "raman_active": false, "kinetic_energy": "O 97%", "motion": "bends SbO₆ groups"}, {"frequency_cm-1": 329, "symmetry": "A2u (∥ c)", "relative_intensity": 86, "raman_active": false, "kinetic_energy": "O 68%, Sb 31%", "motion": "bends SbO₆ groups"}, {"frequency_cm-1": 336, "symmetry": "Eu (⊥ c)", "relative_intensity": 100, "raman_active": false, "kinetic_energy": "O 65%, Sb 34%", "motion": "bends SbO₆ groups"}, {"frequency_cm-1": 354, "symmetry": "Eg", "relative_intensity": null, "raman_active": true, "kinetic_energy": "O 100%", "motion": "bends SbO₆ groups"}, {"frequency_cm-1": 361, "symmetry": "A2g", "relative_intensity": null, "raman_active": false, "kinetic_energy": "O 99%", "motion": "bends SbO₆ groups"}, {"frequency_cm-1": 374, "symmetry": "Eg", "relative_intensity": null, "raman_active": true, "kinetic_energy": "O 100%", "motion": "bends SbO₆ groups"}, {"frequency_cm-1": 387, "symmetry": "Eu (⊥ c)", "relative_intensity": 23, "raman_active": false, "kinetic_energy": "O 76%, Sb 23%", "motion": "bends SbO₆ groups"}, {"frequency_cm-1": 411, "symmetry": "A1u", "relative_intensity": null, "raman_active": false, "kinetic_energy": "O 81%, Sb 18%", "motion": "bends SbO₆ groups"}, {"frequency_cm-1": 417, "symmetry": "A1g", "relative_intensity": null, "raman_active": true, "kinetic_energy": "O 100%", "motion": "bends SbO₆ groups"}, {"frequency_cm-1": 468, "symmetry": "Eg", "relative_intensity": null, "raman_active": true, "kinetic_energy": "O 100%", "motion": "stretches Sb–O antisymmetrically"}, {"frequency_cm-1": 497, "symmetry": "Eg", "relative_intensity": null, "raman_active": true, "kinetic_energy": "O 100%", "motion": "stretches Sb–O antisymmetrically"}, {"frequency_cm-1": 509, "symmetry": "Eu (⊥ c)", "relative_intensity": 10, "raman_active": false, "kinetic_energy": "O 92%", "motion": "stretches Sb–O antisymmetrically"}, {"frequency_cm-1": 516, "symmetry": "A2u (∥ c)", "relative_intensity": 37, "raman_active": false, "kinetic_energy": "O 92%", "motion": "stretches Sb–O antisymmetrically"}, {"frequency_cm-1": 533, "symmetry": "Eu (⊥ c)", "relative_intensity": 49, "raman_active": false, "kinetic_energy": "O 90%", "motion": "stretches Sb–O antisymmetrically"}, {"frequency_cm-1": 540, "symmetry": "A1u", "relative_intensity": null, "raman_active": false, "kinetic_energy": "O 92%", "motion": "stretches Sb–O antisymmetrically"}, {"frequency_cm-1": 602, "symmetry": "A2g", "relative_intensity": null, "raman_active": false, "kinetic_energy": "O 100%", "motion": "stretches Sb–O symmetrically"}, {"frequency_cm-1": 605, "symmetry": "A1g", "relative_intensity": null, "raman_active": true, "kinetic_energy": "O 100%", "motion": "stretches Sb–O symmetrically"}]}, "structure": {"cell": {"a": 10.209, "c": 12.312}, "sites": [["Ag", "6a", 0, 0, 0.25], ["Ba", "18e", 0.3474, 0, 0.25], ["Sb", "6b", 0, 0, 0], ["O", "36f", 0.0161, 0.1686, 0.4051]], "relaxed_in": "r²SCAN", "starting_structure": "a guess, made by putting other elements into another crystal's structure, and relaxing or resizing it with learned potentials"}, "ground_state": {"method": "r²SCAN", "program": "dft", "energy_above_hull_meV_per_atom": 0, "magnetic_order": "none"}, "notes_on_the_results": {"notes": ["The second strongest line, at 329 cm⁻¹, is 86% as strong as the strongest, so a small error could make them change places.", "The Born charges, as means over directions and each element's atoms, are 1.15 for Ag, 2.77 for Ba, 4.44 for Sb and −2.32 for O. A line's dipole needn't follow from the mean Born charges, since their principal values run from 0.65 to 2.15 for Ag and from −2.80 to −1.95 for O."]}, "run_times": {"this_property": ["r²SCAN DFPT Γ-point phonons, permittivity and Born charges with their ground state (22 atoms, 54 k-points, further k-points of its own for the field's response): 59 s on 16 vCPUs (AMD EPYC)."]}}